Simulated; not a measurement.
{"material": "P-3m1 CaI₂(0001) on P-3m1 La₂O₃(0001)", "family": "junctions of semiconductors and insulators", "design": {"substrate": "La2O3", "film": "CaI2", "fit": 1}, "method": "One abrupt interface between two stoichiometric slabs in vacuum, at 0 K, with the film strained to the substrate. Indices are on the axes of each space group's standard setting. Each crystal was relaxed beforehand in r²SCAN+rVV10 in VASP. The learned potential PET-MAD ranked its faces and endings, and with D3 chose the arrangement, and but for magnetic metals and some other magnets set the film's thinning and inner displacements and each slab's far face, which DFT holds as they are. r²SCAN+rVV10 in our DFT code (PAW, 480 eV, dipole correction) relaxed up to 6 Å on each side of the interface, and the same atoms of each slab alone, for up to three pairs of endings. The values are those of the pair with the highest work of separation less the cost of its two cuts, which is the potential's less what the bare slabs gain in DFT. Band edges are those of the unstrained bulk crystals in HSE06, plus any spin–orbit shift from r²SCAN in VASP, lined up by the atoms' potentials in each slab's middle, and followed to the interface along any field there.", "check_against_measurements": {"summary": "The valence offsets were compared with published measurements on 103 pairs, whatever face was measured, and the conduction offsets on 40, many of them derived from measured gaps. They were 0.91 and 0.93 eV off (root mean square). Half of the valence offsets were within 0.38 eV, but 19 missed by over 1 eV, and the worst by 3.9 eV. Sorted afterwards, those with a face that is said to be made neutral by a partly filled plane, or with a warning of a field, did no better than predicting no change, and those with a gap of over 6 eV were about 1.2 eV off. The work and the dipole are unchecked. About a fifth of the library was added after this comparison: most of its magnets, ordered alloys and semimetals, every crystal of over 24 atoms, and those with Pr, Nd or a noble gas.", "properties": {"valence offset": {"bar": "missed, with a mean error in a change of 0.92 eV, against a bar of 0.35 and 1.76 for predicting no change", "least_change_taken_as_resolved": "0.95 eV"}, "conduction offset": {"bar": "missed, with a mean error in a change of 0.70 eV, against a bar of 0.35 and 1.42 for predicting no change", "least_change_taken_as_resolved": "0.95 eV"}}}, "warnings": ["Nothing tests how far the two crystals would react in time, or whether this interface could be grown. Other faces, endings or oxygen contents can give very different values."], "substrate": {"formula": "La2O3", "space_group": "P-3m1", "lattice_lengths_A": [3.924, 3.924, 6.077], "face": "(0001)", "cells_in_the_ending": 1, "outer_planes_before_relaxing": "O, La at 0.7 Å, O at 2.1 Å", "on_the_relaxed_bare_face": "each element's outermost atom lies at a depth of 0.0 Å for O and 0.6 Å for La", "hse06_gap_eV": 5.27, "r2scan_rvv10_gap_without_spin_orbit_coupling_eV": 4.18, "spin_orbit_coupling_included": true, "bare_ionisation_energy_eV": 6.37, "bare_electron_affinity_eV": 1.09}, "film": {"formula": "CaI2", "space_group": "P-3m1", "lattice_lengths_A": [4.473, 4.473, 6.988], "face": "(0001)", "cells_in_the_ending": 1, "outer_planes_before_relaxing": "I, Ca at 1.8 Å", "on_the_relaxed_bare_face": "each element's outermost atom lies at a depth of 0.0 Å for I and 1.7 Å for Ca", "note": "The lattice lengths are the unstrained crystal's, and the bare levels the strained film's.", "hse06_gap_eV": 4.28, "r2scan_rvv10_gap_without_spin_orbit_coupling_eV": 3.91, "spin_orbit_coupling_included": true, "bare_ionisation_energy_eV": 6.82, "bare_electron_affinity_eV": 2.54}, "fit": "3 cells of CaI₂(0001) on 4 of La₂O₃(0001), with [01-10] along [11-20], in 53.3 Å² and 87 atoms; the film is strained by +1.3% and +1.3% in the plane and −1.6% along its normal", "values": {"valence_offset_eV": -0.61, "conduction_offset_eV": -1.61, "work_of_separation_J_per_m2": 0.22, "shortest_distance_across_A": 3.4, "interface_dipole_eV": -0.16, "alignment": "staggered (type II), with the lower conduction edge in CaI₂ and the higher valence edge in La₂O₃"}, "standard_errors": {}, "definitions": {"valence_offset_eV": "The film's valence edge less the substrate's.", "conduction_offset_eV": "The film's conduction edge less the substrate's.", "work_of_separation_J_per_m2": "The energy to part the interface into two relaxed slabs, with the film still strained.", "shortest_distance_across_A": "The shortest distance between an atom of the substrate and one of the film.", "interface_dipole_eV": "How far joining raises the film's levels against the substrate's, from where a common vacuum level puts them."}, "search": ["the learned potential PET-MAD, with D3's dispersion, relaxed 32 placings, and has a work of separation of 0.30 J/m² for this one", "La₂O₃ ends, before relaxing and in one cell of its face, in O, La at 0.7 Å, O at 2.1 Å", "CaI₂ ends, before relaxing and in one cell of its face, in I, Ca at 1.8 Å"], "other_endings": [], "bonding": "shortest distance across 3.40 Å (I–O, the film's atom first); contacts within 1.17 times their covalent radii and 0.7 Å of both atoms' shortest: I–La 3.7 per nm² at 3.87–3.97 Å", "structure": {"cell_A": [[7.848, 0.0, 0.0], [-3.924, 6.797, 0.0], [0.0, 0.0, 50.4]], "symbols": "O La O La O O La O La O O La O La O O La O La O O La O La O O La O La O O La O La O O La O La O O La O La O O La O La O O La O La O O La O La O I Ca I I Ca I I Ca I I Ca I I Ca I I Ca I I Ca I I Ca I I Ca I", "substrate_atoms": 60, "positions_from_the_learned_potential_A": [[-0.0, 2.26, 6.8], [1.96, 1.13, 7.42], [0.0, 0.01, 8.96], [-0.0, 2.26, 10.45], [1.96, 1.13, 11.13], [-0.0, 2.27, 12.89], [1.96, 1.13, 13.55], [0.0, 0.0, 15.04], [-0.0, 2.27, 16.53], [1.96, 1.13, 17.19], [-0.0, 2.27, 18.94], [1.96, 1.13, 19.63], [-3.9, 6.79, 21.1], [0.01, 2.28, 22.65], [1.96, 1.11, 23.27], [-1.96, 5.66, 6.8], [-0.0, 4.53, 7.42], [-1.96, 3.4, 8.96], [-1.96, 5.66, 10.45], [0.0, 4.53, 11.13], [-1.96, 5.66, 12.89], [-0.0, 4.53, 13.55], [-1.96, 3.4, 15.04], [-1.96, 5.66, 16.53], [-0.0, 4.53, 17.19], [-1.96, 5.66, 18.95], [-0.01, 4.53, 19.63], [-1.95, 3.4, 21.08], [-2.0, 5.67, 22.66], [-0.01, 4.56, 23.22], [3.92, 2.26, 6.8], [5.88, 1.13, 7.42], [3.93, 0.01, 8.96], [3.92, 2.26, 10.45], [5.89, 1.13, 11.13], [3.92, 2.27, 12.89], [5.89, 1.13, 13.55], [3.92, -0.0, 15.04], [3.92, 2.27, 16.53], [5.89, 1.13, 17.19], [3.93, 2.27, 18.95], [5.88, 1.14, 19.63], [3.93, 0.04, 21.11], [3.91, 2.24, 22.64], [5.92, 1.15, 23.21], [1.96, 5.66, 6.8], [3.92, 4.53, 7.42], [1.96, 3.4, 8.96], [1.96, 5.66, 10.45], [3.93, 4.53, 11.13], [1.96, 5.66, 12.89], [3.92, 4.53, 13.55], [1.96, 3.4, 15.04], [1.96, 5.66, 16.53], [3.92, 4.53, 17.19], [1.96, 5.66, 18.96], [3.93, 4.53, 19.64], [1.95, 3.37, 21.1], [1.95, 5.68, 22.62], [3.88, 4.51, 23.19], [7.32, 0.61, 43.6], [2.08, 0.61, 41.87], [4.7, 5.15, 40.12], [7.31, 0.62, 36.67], [2.08, 0.62, 34.92], [4.7, 5.15, 33.17], [7.3, 0.62, 29.84], [2.1, 0.63, 28.17], [4.75, 5.18, 26.38], [3.39, 2.88, 43.6], [6.01, 2.88, 41.87], [4.7, 0.62, 40.12], [3.39, 2.88, 36.67], [6.01, 2.88, 34.92], [4.7, 0.62, 33.17], [3.4, 2.92, 29.83], [6.02, 2.89, 28.13], [4.67, 0.63, 26.36], [-0.53, 5.14, 43.6], [2.08, 5.14, 41.87], [0.78, 2.88, 40.12], [-0.53, 5.15, 36.67], [2.08, 5.15, 34.92], [0.77, 2.88, 33.17], [-0.5, 5.14, 29.85], [2.09, 5.16, 28.11], [0.78, 2.86, 26.35]], "relaxed_positions_A": [[-0.0, 2.26, 6.8], [1.96, 1.13, 7.42], [0.0, 0.01, 8.96], [-0.0, 2.26, 10.45], [1.96, 1.13, 11.13], [0.0, 2.27, 12.89], [1.96, 1.13, 13.55], [0.0, 0.0, 15.04], [0.0, 2.27, 16.53], [1.96, 1.13, 17.19], [-0.0, 2.26, 18.96], [1.96, 1.13, 19.63], [-3.9, 6.81, 21.11], [0.02, 2.27, 22.63], [1.97, 1.12, 23.26], [-1.96, 5.66, 6.8], [-0.0, 4.53, 7.42], [-1.96, 3.4, 8.96], [-1.96, 5.66, 10.45], [0.0, 4.53, 11.13], [-1.96, 5.66, 12.89], [0.0, 4.53, 13.55], [-1.96, 3.4, 15.04], [-1.96, 5.66, 16.53], [0.0, 4.53, 17.19], [-1.96, 5.66, 18.96], [-0.01, 4.52, 19.63], [-1.94, 3.41, 21.1], [-1.97, 5.67, 22.63], [-0.0, 4.55, 23.23], [3.92, 2.26, 6.8], [5.88, 1.13, 7.42], [3.93, 0.01, 8.96], [3.92, 2.26, 10.45], [5.89, 1.13, 11.13], [3.92, 2.27, 12.89], [5.89, 1.13, 13.55], [3.92, 0.0, 15.04], [3.92, 2.27, 16.53], [5.89, 1.13, 17.19], [3.93, 2.27, 18.98], [5.89, 1.14, 19.63], [3.91, 0.0, 21.12], [3.92, 2.25, 22.61], [5.9, 1.14, 23.19], [1.96, 5.66, 6.8], [3.92, 4.53, 7.42], [1.96, 3.4, 8.96], [1.96, 5.66, 10.45], [3.93, 4.53, 11.13], [1.96, 5.66, 12.89], [3.92, 4.53, 13.55], [1.96, 3.4, 15.04], [1.96, 5.66, 16.53], [3.92, 4.53, 17.19], [1.96, 5.66, 18.99], [3.93, 4.53, 19.64], [1.93, 3.37, 21.12], [1.95, 5.67, 22.59], [3.9, 4.51, 23.17], [7.33, 0.62, 43.71], [2.1, 0.62, 41.97], [4.71, 5.16, 40.22], [7.33, 0.63, 36.77], [2.09, 0.63, 35.02], [4.71, 5.16, 33.27], [7.31, 0.63, 29.87], [2.1, 0.63, 28.15], [4.74, 5.19, 26.4], [3.41, 2.89, 43.71], [6.02, 2.89, 41.97], [4.71, 0.63, 40.22], [3.4, 2.89, 36.77], [6.02, 2.89, 35.02], [4.71, 0.63, 33.27], [3.41, 2.91, 29.86], [6.02, 2.89, 28.11], [4.68, 0.62, 26.38], [-0.52, 5.15, 43.71], [2.1, 5.15, 41.97], [0.79, 2.89, 40.22], [-0.52, 5.16, 36.77], [2.09, 5.16, 35.02], [0.79, 2.89, 33.27], [-0.51, 5.14, 29.87], [2.09, 5.17, 28.11], [0.79, 2.88, 26.38]], "largest_force_eV_per_A": 0.005}, "run_times": ["structure search with the learned potential PET-MAD and D3 (87 atoms): 134 s on 16 vCPUs (AMD EPYC).", "r²SCAN+rVV10 potentials and edges of a bulk crystal in our DFT code, 2 runs (3 to 5 atoms): 3 to 6 s each on 16 vCPUs (AMD EPYC).", "HSE06 band edges of a bulk crystal in our DFT code, 2 runs (3 to 5 atoms): 5 to 7 s each on 16 vCPUs (AMD EPYC).", "r²SCAN+rVV10 relaxation of a slab in our DFT code, 3 runs (27 to 87 atoms): 39 to 1,638 s each on 16 vCPUs (AMD EPYC, Intel Xeon).", "r²SCAN+rVV10 single point of a slab in our DFT code, 3 runs (27 to 87 atoms): 18 to 254 s each on 16 vCPUs (AMD EPYC, Intel Xeon)."]}